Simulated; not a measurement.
{"series": "The Σ3 (55-7)/(-1-13)[1-10] asymmetric tilt boundary in diamond crystals", "what_changes": "the crystal", "about": "These values are gathered from the members' own records, and the series may have further members that aren't given here. A pair of members is compared in the methods that have both. The methods disagree on it if two put it in opposite orders, each by more than any stated margin, and it's otherwise too close to tell if one is within that margin. Signs are counted likewise. A percentage is null where the mean size is within the margin. Agreement between methods doesn't show that they're right.", "quantities": [{"quantity": "the boundary's energy, in J/m²", "methods_and_checks": ["DFT at 0 K in the DFT code, on the lowest form that a search with potentials found, but for any that was set aside. r²SCAN relaxed it, and HSE06 and PBEsol are single points, scaled to their own bulk volumes. The parted faces keep the boundary's repeat, with no larger reconstruction, and may keep part of the boundary. A larger repeat or a further search may find a weaker cut. Our energies of semiconductors' boundaries have no lab check, as we found no usable measurement in Si or Ge."], "members": [{"member": "C", "note": "Few or none of the search's random starts led straight to this form, so a lower one may well exist. The grains are distorted even in their middles (an atom's neighbours lie up to 0.15 Å from their places), so the two boundaries interact. ", "r²SCAN": 2.566, "HSE06": 2.574, "PBEsol": 2.438}, {"member": "Ge", "note": "Few or none of the search's random starts led straight to this form, so a lower one may well exist. The grains are distorted even in their middles (an atom's neighbours lie up to 0.13 Å from their places), so the two boundaries interact. ", "r²SCAN": 0.516, "HSE06": 0.492, "PBEsol": 0.422}, {"member": "Si", "note": "Few or none of the search's random starts led straight to this form, so a lower one may well exist.", "r²SCAN": 0.64, "HSE06": 0.637, "PBEsol": 0.565}], "agreement": {"margin": 0.02, "all methods": {"on_each_member's_sign": {"agree": 3, "disagree": 0}, "on_each_pair's_order": {"agree": 3, "disagree": 0}}, "HSE06 against r²SCAN": {"on_each_member's_sign": {"agree": 3, "disagree": 0}, "on_each_pair's_order": {"agree": 3, "disagree": 0}, "mean_difference": -0.00633, "mean_absolute_difference_as_percent_of_the_mean_size": 0.9, "mean_absolute_difference_in_changes_between_members_as_percent_of_their_mean_size": 1.6}, "PBEsol against r²SCAN": {"on_each_member's_sign": {"agree": 3, "disagree": 0}, "on_each_pair's_order": {"agree": 3, "disagree": 0}, "mean_difference": -0.099, "mean_absolute_difference_as_percent_of_the_mean_size": 8.0, "mean_absolute_difference_in_changes_between_members_as_percent_of_their_mean_size": 2.6}}}, {"quantity": "the work of separation, in J/m²", "methods_and_checks": ["DFT at 0 K in the DFT code, on the lowest form that a search with potentials found, but for any that was set aside. r²SCAN relaxed it, and HSE06 and PBEsol are single points, scaled to their own bulk volumes. The parted faces keep the boundary's repeat, with no larger reconstruction, and may keep part of the boundary. A larger repeat or a further search may find a weaker cut. Our energies of semiconductors' boundaries have no lab check, as we found no usable measurement in Si or Ge."], "members": [{"member": "C", "note": "Few or none of the search's random starts led straight to this form, so a lower one may well exist. The grains are distorted even in their middles (an atom's neighbours lie up to 0.15 Å from their places), so the two boundaries interact. ", "r²SCAN": 7.73, "HSE06": 8.55, "PBEsol": 8.74}, {"member": "Ge", "note": "Few or none of the search's random starts led straight to this form, so a lower one may well exist. The grains are distorted even in their middles (an atom's neighbours lie up to 0.13 Å from their places), so the two boundaries interact. ", "r²SCAN": 1.91, "HSE06": 1.86, "PBEsol": 1.77}, {"member": "Si", "note": "Few or none of the search's random starts led straight to this form, so a lower one may well exist.", "r²SCAN": 2.53, "HSE06": 2.52, "PBEsol": 2.33}], "agreement": {"margin": 0.04, "all methods": {"on_each_member's_sign": {"agree": 3, "disagree": 0}, "on_each_pair's_order": {"agree": 3, "disagree": 0}}, "HSE06 against r²SCAN": {"on_each_member's_sign": {"agree": 3, "disagree": 0}, "on_each_pair's_order": {"agree": 3, "disagree": 0}, "mean_difference": 0.253, "mean_absolute_difference_as_percent_of_the_mean_size": 7.2, "mean_absolute_difference_in_changes_between_members_as_percent_of_their_mean_size": 14.9}, "PBEsol against r²SCAN": {"on_each_member's_sign": {"agree": 3, "disagree": 0}, "on_each_pair's_order": {"agree": 3, "disagree": 0}, "mean_difference": 0.223, "mean_absolute_difference_as_percent_of_the_mean_size": 11.1, "mean_absolute_difference_in_changes_between_members_as_percent_of_their_mean_size": 20.8}}}, {"quantity": "the excess volume, in Å³/Å²", "methods_and_checks": ["DFT at 0 K in the DFT code, on the lowest form that a search with potentials found, but for any that was set aside. r²SCAN relaxed it, and HSE06 and PBEsol are single points, scaled to their own bulk volumes. The parted faces keep the boundary's repeat, with no larger reconstruction, and may keep part of the boundary. A larger repeat or a further search may find a weaker cut. Our energies of semiconductors' boundaries have no lab check, as we found no usable measurement in Si or Ge."], "members": [{"member": "C", "note": "Few or none of the search's random starts led straight to this form, so a lower one may well exist. The grains are distorted even in their middles (an atom's neighbours lie up to 0.15 Å from their places), so the two boundaries interact. ", "r²SCAN": 0.31}, {"member": "Ge", "note": "Few or none of the search's random starts led straight to this form, so a lower one may well exist. The grains are distorted even in their middles (an atom's neighbours lie up to 0.13 Å from their places), so the two boundaries interact. ", "r²SCAN": 0.28}, {"member": "Si", "note": "Few or none of the search's random starts led straight to this form, so a lower one may well exist.", "r²SCAN": 0.37}]}]}